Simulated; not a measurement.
{"formula": "YCuGa2", "space_group": "Cmcm", "property": "Bader charges", "method": {"name": "r²SCAN, with Bader's analysis of the density", "program": "our DFT code", "known_error": "In our tests on over 100 crystals, our DFT code's and VASP's mean charges of an element differed by 0.01 e in the median, and by about 0.3 e at most, in perchlorates, where our DFT code's match a calculation with all the electrons."}, "notes": ["Sites are numbered by element in the order of the structure's list, and are given only where an element's atoms differ by 0.05 e or more.", "A Bader charge is not an oxidation state: in a salt it's usually smaller, and in an alloy it also counts how the atoms share the space.", "Our own script averages the atoms' charges, and gives any maximum of the density on a bond between two like atoms of a non-metal or metalloid to those atoms.", "Electrons between the atoms, as in an electride, count as an atom's unless the density has a maximum there."], "caution": "The crystal's structure or ground state is in some doubt; see the notes after the results.", "structure": {"cell": {"a": 4.044, "b": 17.613, "c": 4.101}, "sites": [["Y", "4c", 0, 0.1074, 0.25], ["Cu", "4c", 0, 0.3291, 0.25], ["Ga", "4c", 0, 0.4631, 0.25], ["Ga", "4c", 0, 0.7495, 0.25]], "relaxed_in": "r²SCAN", "starting_structure": "a guess, made by putting other elements into another crystal's structure, and relaxing or resizing it with learned potentials"}, "values": {"mean_charges_e": {"Y": 1.7, "Cu": -0.75, "Ga": -0.48}, "charges_of_unlike_sites_e": {"Ga1": -0.77, "Ga2": -0.18}, "mean_basin_volumes_Å3": {"Y": 16.2, "Cu": 17.0, "Ga": 19.9}}, "ground_state": {"method": "r²SCAN", "program": "our DFT code", "energy_above_hull_meV_per_atom": 0, "magnetic_order": "none"}, "notes_on_the_results": {"notes": ["The remaining notes are on the crystal's structure and ground state.", "Learned potentials relaxed some other structures of this formula and put them higher, and DFT didn't calculate them, so one may still be lower."]}, "run_times": {"this_property": ["Our DFT code, r²SCAN single point with Bader charges (8 atoms, 576 k-points): 53 s on 4 vCPUs (AMD EPYC)."]}}